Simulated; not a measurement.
{"material": "amorphous Si₉₀Al₁₀ oxide", "family": "silicate, aluminate and oxynitride glasses", "design": {"Al": 10, "Mg": 0, "Sr": 0, "La": 0, "Y": 0, "Sc": 0, "Ta": 0, "Ti": 0, "nitrogen": 0}, "nominal_atomic_percent": {"Si": 30.51, "Al": 3.39, "O": 66.1}, "method": "One small cell of this glass, which a learned potential quenched from the melt. r²SCAN in the DFT code relaxed the atoms without spin, in a cell whose volume the potential had set, and HSE06 was run on the result. A gap lies between a cell's highest filled and lowest empty levels at Γ, so tail and defect states count. The formation energy is from the elements' crystals and O₂ and N₂ molecules, with no correction. The quench is many orders of magnitude faster than any real melt's, and the glass has no hydrogen or pores, so a deposited film may be denser or lighter. This composition may crystallise or unmix when it is really melted.", "check_against_measurements": "None of these values has been checked against measurements.", "atoms_in_the_cell": {"Al": 2, "O": 53, "Si": 25}, "shows_crystalline_order": false, "formation_energy_ev_per_atom": -2.903, "r2scan_gap_ev": 4.047, "hse06_gap_ev": 5.179, "relaxation": {"converged": true, "steps": 8, "energy_change_ev": -0.11, "largest_force_left_ev_per_angstrom": 0.042}, "structure_from_the_learned_potential": {"cubic_cell_side_angstrom": 10.673, "positions_angstrom": {"Al": [[7.859, 3.306, 6.213], [9.182, 6.586, 8.831]], "O": [[0.237, 10.296, 3.637], [5.836, 10.036, 1.968], [9.189, 5.557, 10.206], [2.305, 5.586, 0.632], [3.406, 2.025, 4.099], [10.512, 6.759, 7.31], [2.425, 3.366, 9.929], [8.465, 9.764, 2.437], [4.679, 0.815, 6.105], [1.882, 9.028, 10.333], [8.59, 1.062, 9.313], [4.139, 5.343, 9.571], [0.091, 5.959, 4.248], [2.026, 1.007, 6.212], [1.715, 0.93, 10.586], [2.947, 10.154, 4.455], [9.156, 3.862, 1.519], [8.96, 8.747, 6.054], [6.239, 1.516, 8.206], [1.744, 5.491, 8.496], [6.692, 9.934, 6.734], [7.122, 1.772, 5.745], [2.06, 6.49, 5.897], [5.353, 6.465, 7.652], [7.906, 6.018, 7.91], [3.781, 7.95, 8.965], [2.251, 10.029, 2.02], [6.855, 7.24, 5.839], [3.736, 3.866, 2.118], [9.407, 8.334, 8.708], [0.579, 4.41, 6.263], [4.651, 6.286, 1.761], [0.7, 9.282, 6.899], [9.555, 1.488, 2.411], [8.83, 4.209, 5.089], [6.337, 1.107, 0.087], [10.573, 2.744, 9.667], [6.861, 9.201, 4.269], [2.583, 5.783, 3.328], [4.312, 10.122, 10.39], [7.524, 3.322, 10.05], [0.163, 3.426, 3.702], [1.565, 8.081, 3.776], [6.554, 4.485, 6.357], [0.966, 2.857, 1.415], [0.191, 0.848, 7.994], [10.513, 10.104, 1.028], [9.045, 2.824, 7.442], [7.003, 5.234, 1.051], [6.881, 7.673, 2.04], [4.22, 1.329, 1.585], [2.699, 10.287, 8.237], [5.915, 7.152, 10.273]], "Si": [[10.364, 4.478, 4.854], [1.231, 2.461, 10.529], [6.124, 6.579, 1.123], [1.591, 6.582, 4.315], [8.249, 4.484, 0.305], [7.153, 1.794, 9.547], [1.401, 0.023, 7.351], [1.738, 9.639, 3.508], [1.129, 5.745, 7.015], [6.694, 5.982, 6.885], [7.002, 9.154, 2.676], [5.195, 0.249, 0.797], [10.244, 2.949, 2.272], [3.724, 2.391, 2.603], [3.322, 0.827, 5.269], [9.756, 1.9, 8.52], [10.042, 8.417, 7.224], [3.293, 5.447, 1.936], [2.597, 4.968, 9.797], [7.334, 8.779, 5.758], [6.216, 0.849, 6.685], [9.828, 10.581, 2.428], [4.832, 6.742, 9.121], [3.218, 9.361, 9.453], [1.391, 10.193, 0.648]]}}, "structure_relaxed_by_dft": {"cubic_cell_side_angstrom": 10.673, "positions_angstrom": {"Al": [[7.854, 3.341, 6.204], [9.162, 6.632, 8.879]], "O": [[0.225, 10.246, 3.614], [5.856, 9.973, 1.927], [9.163, 5.548, 10.209], [2.288, 5.566, 0.634], [3.353, 2.035, 4.11], [10.532, 6.771, 7.311], [2.409, 3.374, 9.927], [8.487, 9.717, 2.367], [4.672, 0.832, 6.086], [1.871, 9.044, 10.329], [8.579, 1.045, 9.304], [4.134, 5.354, 9.577], [0.102, 5.97, 4.262], [2.001, 1.021, 6.22], [1.776, 0.936, 10.542], [2.931, 10.159, 4.459], [9.173, 3.829, 1.499], [8.94, 8.736, 6.086], [6.234, 1.522, 8.202], [1.743, 5.487, 8.488], [6.687, 9.959, 6.714], [7.111, 1.806, 5.742], [2.081, 6.491, 5.889], [5.384, 6.503, 7.688], [7.945, 6.109, 7.866], [3.782, 7.955, 9.006], [2.245, 10.046, 2.014], [6.81, 7.264, 5.81], [3.705, 3.826, 2.087], [9.449, 8.367, 8.733], [0.58, 4.415, 6.257], [4.653, 6.231, 1.765], [0.692, 9.293, 6.88], [9.515, 1.486, 2.496], [8.836, 4.221, 5.067], [6.356, 1.105, 0.095], [10.556, 2.732, 9.675], [6.899, 9.243, 4.256], [2.577, 5.75, 3.326], [4.299, 10.143, 10.393], [7.526, 3.314, 10.028], [0.185, 3.445, 3.689], [1.615, 8.068, 3.751], [6.558, 4.519, 6.383], [0.949, 2.767, 1.418], [0.186, 0.842, 8.021], [10.522, 10.218, 0.997], [9.025, 2.84, 7.457], [7.005, 5.189, 1.071], [6.883, 7.616, 2.085], [4.273, 1.308, 1.647], [2.706, 10.281, 8.218], [5.923, 7.125, 10.31]], "Si": [[10.364, 4.484, 4.85], [1.221, 2.452, 10.515], [6.135, 6.535, 1.147], [1.602, 6.578, 4.316], [8.25, 4.458, 0.303], [7.155, 1.788, 9.532], [1.386, 0.024, 7.356], [1.734, 9.635, 3.501], [1.129, 5.754, 7.0], [6.706, 6.024, 6.882], [7.026, 9.118, 2.665], [5.219, 0.237, 0.794], [10.234, 2.923, 2.293], [3.699, 2.37, 2.619], [3.301, 0.826, 5.285], [9.731, 1.901, 8.519], [10.04, 8.42, 7.234], [3.278, 5.423, 1.928], [2.594, 4.972, 9.787], [7.324, 8.788, 5.756], [6.224, 0.87, 6.674], [9.821, 10.583, 2.416], [4.849, 6.749, 9.144], [3.208, 9.369, 9.457], [1.403, 10.228, 0.635]]}}, "run_times": ["a learned potential's quench at 7 K/ps in LAMMPS, 4 melts to a run, 4 runs (399 to 401 atoms): 4,412 to 4,621 s each on 4 vCPUs (AMD EPYC).", "a learned potential's quench of 6 small cells in LAMMPS (80 atoms): 240 s on 4 vCPUs (AMD EPYC).", "r²SCAN relaxation, 6 runs (80 to 82 atoms): 17 to 123 s each on 16 vCPUs (AMD EPYC, Intel Xeon).", "r²SCAN single point, 6 runs (80 to 82 atoms): 6 to 12 s each on 16 vCPUs (AMD EPYC).", "HSE06 single point, 6 runs (80 to 82 atoms): 13 to 43 s each on 16 vCPUs (AMD EPYC, Intel Xeon)."]}